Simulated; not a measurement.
{"formula": "TaAl10", "space_group": "Fd-3m", "property": "Bader charges", "method": {"name": "r²SCAN, with Bader's analysis of the density", "program": "our DFT code", "known_error": "In our tests on over 100 crystals, our DFT code's and VASP's mean charges of an element differed by 0.01 e in the median, and by about 0.3 e at most, in perchlorates, where our DFT code's match a calculation with all the electrons."}, "notes": ["Sites are numbered by element in the order of the structure's list, and are given only where an element's atoms differ by 0.05 e or more.", "A Bader charge is not an oxidation state: in a salt it's usually smaller, and in an alloy it also counts how the atoms share the space.", "Our own script averages the atoms' charges, and gives any maximum of the density on a bond between two like atoms of a non-metal or metalloid to those atoms.", "Electrons between the atoms, as in an electride, count as an atom's unless the density has a maximum there.", "The values leave out spin–orbit coupling."], "values": {"mean_charges_e": {"Ta": -3.25, "Al": 0.32}, "charges_of_unlike_sites_e": {"Al1": 0.21, "Al2": 0.78, "Al3": 0.12}, "mean_basin_volumes_Å3": {"Ta": 31.4, "Al": 16.3}}, "structure": {"origin_choice": 2, "cell": {"a": 14.596}, "sites": [["Ta", "16c", 0, 0, 0], ["Al", "16d", 0.5, 0.5, 0.5], ["Al", "48f", 0.2672, 0.125, 0.125], ["Al", "96g", 0.0605, 0.0605, 0.821]], "relaxed_in": "r²SCAN", "starting_structure": "a guess, made by putting other elements into another crystal's structure, and relaxing or resizing it with learned potentials"}, "ground_state": {"method": "r²SCAN", "program": "our DFT code", "energy_above_hull_meV_per_atom": 63, "magnetic_order": "none"}, "run_times": {"this_property": ["Our DFT code, r²SCAN single point with Bader charges (44 atoms, 5×5×5 k-mesh): 2.8 min on 16 vCPUs (Intel Xeon)."]}}